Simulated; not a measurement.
{"material": "amorphous Al₆₅Si₃₅ oxide", "family": "silicate, aluminate and oxynitride glasses", "design": {"Al": 65, "Mg": 0, "Sr": 0, "La": 0, "Y": 0, "Sc": 0, "Ta": 0, "Ti": 0, "nitrogen": 0}, "nominal_atomic_percent": {"Al": 24.3, "Si": 13.08, "O": 62.62}, "method": "One small cell of this glass, which a learned potential quenched from the melt. r²SCAN in the DFT code relaxed the atoms without spin, in a cell whose volume the potential had set, and HSE06 was run on the result. A gap lies between a cell's highest filled and lowest empty levels at Γ, so tail and defect states count. The formation energy is from the elements' crystals and O₂ and N₂ molecules, with no correction. The quench is many orders of magnitude faster than any real melt's, and the glass has no hydrogen or pores, so a deposited film may be denser or lighter. This composition may crystallise or unmix when it is really melted.", "check_against_measurements": "None of these values has been checked against measurements.", "atoms_in_the_cell": {"Al": 20, "O": 50, "Si": 10}, "shows_crystalline_order": false, "formation_energy_ev_per_atom": -3.031, "r2scan_gap_ev": 4.673, "hse06_gap_ev": 5.78, "relaxation": {"converged": true, "steps": 6, "energy_change_ev": -0.059, "largest_force_left_ev_per_angstrom": 0.037}, "structure_from_the_learned_potential": {"cubic_cell_side_angstrom": 10.031, "positions_angstrom": {"Al": [[0.62, 6.715, 8.342], [2.802, 9.249, 8.379], [8.571, 5.92, 6.582], [4.593, 3.389, 6.062], [9.642, 4.736, 3.742], [6.607, 7.884, 4.531], [8.941, 3.179, 6.565], [2.415, 4.713, 2.824], [7.599, 0.329, 6.394], [4.164, 5.282, 7.904], [1.297, 7.746, 2.869], [5.88, 9.899, 9.149], [8.836, 7.53, 2.14], [0.449, 9.489, 9.982], [5.931, 7.754, 7.012], [1.191, 2.105, 0.852], [6.276, 6.078, 1.041], [0.946, 1.837, 7.797], [1.544, 4.668, 6.008], [8.214, 1.361, 9.332]], "O": [[2.994, 8.723, 2.418], [1.369, 4.522, 4.224], [3.273, 4.595, 6.436], [9.068, 9.457, 6.044], [3.166, 0.562, 4.196], [7.828, 7.113, 0.686], [6.955, 0.682, 7.998], [6.485, 5.156, 2.51], [7.336, 2.903, 9.497], [1.333, 0.72, 6.058], [9.04, 3.189, 3.155], [7.747, 8.088, 3.304], [2.352, 1.162, 1.723], [0.615, 6.03, 6.723], [7.122, 6.812, 5.985], [4.924, 0.335, 2.285], [8.845, 9.209, 9.363], [5.427, 3.927, 7.604], [2.644, 6.482, 2.767], [6.338, 9.145, 5.859], [3.25, 4.923, 9.342], [0.673, 5.482, 9.54], [7.445, 0.956, 3.082], [6.555, 8.221, 8.661], [8.076, 1.936, 5.454], [4.222, 9.66, 9.252], [9.905, 6.299, 2.882], [0.738, 3.249, 6.653], [1.533, 0.451, 8.792], [7.995, 4.432, 7.532], [4.559, 6.862, 7.437], [4.895, 7.102, 1.307], [3.749, 1.905, 6.312], [8.923, 4.688, 5.337], [3.299, 9.321, 6.685], [1.009, 8.57, 4.387], [1.497, 2.903, 9.26], [6.79, 0.579, 0.509], [9.765, 1.187, 0.483], [5.924, 2.707, 2.072], [4.963, 7.553, 3.928], [6.285, 5.338, 9.49], [0.275, 8.443, 1.522], [9.906, 0.848, 3.927], [1.477, 8.108, 8.942], [9.201, 1.827, 7.855], [3.995, 4.18, 2.824], [5.63, 3.596, 4.681], [1.636, 3.906, 1.403], [8.831, 6.924, 8.172]], "Si": [[4.06, 7.419, 2.62], [1.819, 4.425, 9.824], [3.347, 0.303, 2.625], [3.006, 0.585, 5.801], [5.551, 3.941, 3.083], [8.028, 7.844, 9.241], [8.604, 1.805, 3.833], [6.286, 1.158, 1.971], [0.28, 9.805, 5.093], [6.78, 4.085, 8.618]]}}, "structure_relaxed_by_dft": {"cubic_cell_side_angstrom": 10.031, "positions_angstrom": {"Al": [[0.62, 6.706, 8.352], [2.808, 9.24, 8.39], [8.557, 5.909, 6.593], [4.597, 3.385, 6.054], [9.631, 4.745, 3.743], [6.59, 7.869, 4.528], [8.946, 3.169, 6.556], [2.418, 4.709, 2.814], [7.591, 0.317, 6.391], [4.162, 5.276, 7.903], [1.3, 7.756, 2.866], [5.858, 9.925, 9.148], [8.832, 7.558, 2.147], [0.452, 9.498, 9.978], [5.911, 7.753, 7.011], [1.236, 2.092, 0.818], [6.285, 6.071, 1.05], [0.952, 1.832, 7.788], [1.545, 4.661, 5.998], [8.223, 1.359, 9.323]], "O": [[2.999, 8.723, 2.406], [1.361, 4.524, 4.208], [3.276, 4.594, 6.43], [9.065, 9.462, 6.048], [3.189, 0.548, 4.205], [7.817, 7.154, 0.689], [6.932, 0.706, 7.988], [6.513, 5.16, 2.528], [7.332, 2.892, 9.505], [1.349, 0.701, 6.07], [9.024, 3.2, 3.159], [7.733, 8.087, 3.309], [2.379, 1.158, 1.721], [0.614, 6.017, 6.735], [7.099, 6.795, 5.994], [4.948, 0.327, 2.31], [8.844, 9.235, 9.348], [5.426, 3.925, 7.616], [2.621, 6.484, 2.748], [6.321, 9.138, 5.855], [3.221, 4.96, 9.325], [0.639, 5.461, 9.546], [7.453, 0.966, 3.068], [6.555, 8.249, 8.645], [8.074, 1.929, 5.451], [4.21, 9.663, 9.288], [9.879, 6.306, 2.879], [0.739, 3.232, 6.631], [1.543, 0.453, 8.803], [8.002, 4.416, 7.54], [4.552, 6.862, 7.464], [4.885, 7.069, 1.304], [3.751, 1.898, 6.336], [8.921, 4.689, 5.339], [3.334, 9.318, 6.704], [0.991, 8.56, 4.39], [1.517, 2.904, 9.234], [6.782, 0.584, 0.51], [9.782, 1.192, 0.492], [5.914, 2.721, 2.052], [4.948, 7.522, 3.936], [6.297, 5.34, 9.496], [0.274, 8.461, 1.528], [9.901, 0.844, 3.93], [1.484, 8.098, 8.956], [9.209, 1.831, 7.856], [4.016, 4.24, 2.82], [5.638, 3.573, 4.668], [1.654, 3.897, 1.384], [8.828, 6.931, 8.179]], "Si": [[4.054, 7.403, 2.616], [1.805, 4.423, 9.808], [3.368, 0.295, 2.63], [3.022, 0.572, 5.808], [5.566, 3.947, 3.08], [8.018, 7.866, 9.232], [8.604, 1.807, 3.832], [6.284, 1.172, 1.968], [0.283, 9.813, 5.1], [6.786, 4.077, 8.624]]}}, "run_times": ["a learned potential's quench at 7 K/ps in LAMMPS, 4 melts to a run, 4 runs (396 to 404 atoms): 3,356 to 3,959 s each on 4 vCPUs (AMD EPYC).", "a learned potential's quench of 6 small cells in LAMMPS (83 atoms): 211 s on 4 vCPUs (AMD EPYC).", "r²SCAN relaxation, 6 runs (80 to 83 atoms): 39 to 115 s each on 16 vCPUs (AMD EPYC, Intel Xeon).", "r²SCAN single point, 6 runs (80 to 83 atoms): 9 to 30 s each on 16 vCPUs (AMD EPYC, Intel Xeon).", "HSE06 single point, 6 runs (80 to 83 atoms): 13 to 26 s each on 16 vCPUs (AMD EPYC, Intel Xeon)."]}